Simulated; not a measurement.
{"formula": "CsNbS6", "space_group": "Cc", "property": "orbital make-up of the electronic states", "method": {"name": "r²SCAN+rVV10, with Löwdin's projections of the states", "program": "our DFT code", "known_error": "In our tests on 61 crystals, our DFT code and VASP agreed within 0.05 eV on a centre and 1 point on a share nine times in ten, but another choice of orbitals often changes a share by 10 to 60% of itself, and typically moves a centre by 0.1 eV, or by 0.3 for an early metal's d and 0.7 for a metal's p."}, "notes": ["Our DFT code projects the states on free atoms' orbitals, made orthogonal by Löwdin's method, and our own script averages over energy, so counts and shares are approximate.", "A shell's centre is the mean energy of the middle 80% of its filled states, over all its element's atoms, and its marks are the means around their 10% and 90% points. Its count includes its share of the bonds, so a formally empty shell has one too.", "Energies are from the valence-band top, and states are counted down to −17 eV. A shell may have gaps between its marks, so its centre is a mean and needn't be a level. Weight in a distant band can pull a mark far out, and the centre too.", "The shares of the highest filled and the lowest empty state are means over any states that are degenerate with them. Those within 0.3 eV can differ, since a flatter band nearby can outweigh that state.", "The rest of the states lies in shells that aren't named, such as most elements' outer s, or in no orbital, as between the atoms. Most metals' empty p shells aren't projected on, so their neighbours' counts and shares take in part of that weight.", "The empty d shell of Cs isn't projected on, so the other atoms' shares take in part of that weight.", "These states are calculated without spin–orbit coupling, which would split Cs 5p.", "The remaining notes are on the crystal's structure and ground state.", "The gap in r²SCAN+rVV10 is typically 20 to 30% too narrow, by our tests."], "caution": "The crystal's structure or ground state is in some doubt; see the notes after the results.", "values": {"filled_shells": {"Cs 5p": {"electrons_per_atom": 6.0, "centre_eV": -7.94, "lower_mark_eV": -8.0, "upper_mark_eV": -7.5}, "Nb 4d": {"electrons_per_atom": 3.9, "centre_eV": null, "lower_mark_eV": null, "upper_mark_eV": -0.8}, "S 3p": {"electrons_per_atom": 4.3, "centre_eV": -3.29, "lower_mark_eV": -7.1, "upper_mark_eV": -0.6}}, "shares_within_0.3_eV_of_the_valence_band_top_percent": {"S 3p": 84, "Nb 4d": 11, "the rest": 4}, "shares_within_0.3_eV_of_the_conduction_band_bottom_percent": {"S 3p": 48, "Nb 4d": 41, "the rest": 11}, "shares_of_the_highest_filled_state_percent": {"S 3p": 86, "Nb 4d": 10, "the rest": 4}, "shares_of_the_lowest_empty_state_percent": {"S 3p": 51, "Nb 4d": 37, "the rest": 13}}, "structure": {"cell": {"a": 8.473, "b": 14.114, "c": 7.187, "beta": 83.52}, "sites": [["Cs", "4a", 0, 0.1615, 0], ["Nb", "4a", 0.0163, 0.4832, 0.6787], ["S", "4a", 0.0874, 0.3158, 0.5713], ["S", "4a", 0.199, 0.3782, 0.1105], ["S", "4a", 0.2301, 0.0368, 0.3145], ["S", "4a", 0.2427, 0.4768, 0.8982], ["S", "4a", 0.3875, 0.1012, 0.4705], ["S", "4a", 0.4208, 0.1192, 0.9273]], "relaxed_in": "r²SCAN+rVV10", "starting_structure": "a guess, made by putting other elements into another crystal's structure, and relaxing or resizing it with learned potentials"}, "ground_state": {"method": "r²SCAN+rVV10", "program": "our DFT code", "energy_above_hull_meV_per_atom": 4, "magnetic_order": "none"}, "notes_on_the_results": {"notes": ["Part of Nb 4d lies far down, among the s bands, which pull its lower mark down to −10.6 eV, and can pull its centre too, which comes out at −3.56 eV, so neither is given as a value.", "The highest energy at which Cs 5p holds most of the states is −7.79 eV, and the next band begins 1.80 eV above that.", "The remaining notes are on the crystal's structure and ground state.", "The crystal's relaxation moved far from the starting structure."]}, "run_times": {"this_property": ["Our DFT code, r²SCAN+rVV10 single point with density of states (16 atoms, 4×4×4 k-mesh, 8×8×8 k-mesh for the density of states): 69 s on 16 vCPUs (Intel Xeon)."]}}